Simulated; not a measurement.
{"material": "Pm-3m AuZn(100) on F-43m BAs(100)", "family": "metals on semiconductors and insulators", "design": {"substrate": "BAs", "film": "AuZn", "fit": 1}, "method": "One abrupt interface between two stoichiometric slabs in vacuum, at 0 K, with the film strained to the substrate. Indices are on the axes of each space group's standard setting. Each crystal was relaxed beforehand in r²SCAN+rVV10 in VASP. The learned potential PET-MAD ranked its faces and endings, and with D3 chose the arrangement, and but for magnetic metals and some other magnets set the film's thinning and inner displacements and each slab's far face, which DFT holds as they are. r²SCAN+rVV10 in our DFT code (PAW, 480 eV, dipole correction) relaxed up to 6 Å on each side of the interface, and the same atoms of each slab alone, for up to three pairs of endings. The values are those of the pair with the highest work of separation less the cost of its two cuts, which is the potential's less what the bare slabs gain in DFT. Band edges are those of the unstrained bulk crystals in HSE06, plus any spin–orbit shift from r²SCAN in VASP, lined up by the atoms' potentials in each slab's middle, and followed to the interface along any field there.", "check_against_measurements": {"summary": "The barriers were compared with published measurements on 249 pairs, whatever face was measured and with a pair's two barriers related by its measured gap, and were 0.45 eV off for electrons and 0.53 for holes (root mean square), with the largest misses on wide gaps. Their differences between two substrates under one metal beat predicting none, though for electrons only narrowly without the gaps of over 5 eV, but those between two metals on one substrate didn't: they were 0.44 eV off against 0.38, though 70% of those measured at 0.2 eV or more had the right sign. The works were compared with those of 62 pairs, mostly from liquid drops on ceramics or glass and then raised by 28% (the median by which the solid metals' calculated surface energies exceed their liquids' measured surface tensions), and were 0.76 J/m² too high on average, most of all on nitrides, SiC and diamond, and their differences were worse than predicting none (1.04 against 0.54 J/m²). The dipole is unchecked. Where two metals' barriers were calculated to differ by 0.65 eV or more, the measured difference was typically a third of that, so a ranking of metals is the calculation's, and may not hold in real contacts. The 25 electron barriers that were calculated at 0.6 eV or less, with 1.5 eV or more for holes, were 0.5 eV too low on average. About a fifth of the library was added after this comparison: most of its magnets, ordered alloys and semimetals, every crystal of over 24 atoms, and those with Pr, Nd or a noble gas. Eleven electron barriers with those metals, seven of them Cr's, were then 0.77 eV off, or 0.43 without Cr on BN, which was 2.2 eV too low. Three more were stopped unfinished.", "properties": {"electron barrier": {"bar": "missed, with an error in a change of substrate of 0.63 eV, against a bar of 0.40 and 1.31 for predicting no change", "least_change_taken_as_resolved": "0.65 eV"}, "hole barrier": {"bar": "missed, with an error in a change of substrate of 0.80 eV, against a bar of 0.40 and 1.71 for predicting no change", "least_change_taken_as_resolved": "0.8 eV"}}, "failed": {"a barrier's change between two metals on one substrate": "an error of 0.44 eV, against a bar of 0.40 and 0.38 for predicting no change", "work of separation": "an error in a change of 1.04 J/m², against a bar of 0.45 and 0.54 for predicting no change"}}, "known_limit": "Against measurements of liquid metals on crystals with a gap, this method's works of separation did worse than predicting no change. They are those of ideal, clean faces, and can be many times the measured ones, above all on diamond, SiC and nitrides. Our DFT code often warns that a k-mesh, which is shifted off Γ, lacks the crystal's symmetry. For 107 bulk crystals with that warning, the HSE06 gaps were within 0.1 eV of VASP's. Its effect on the slabs is untested.", "warnings": ["Nothing tests how far the two crystals would react in time, or whether this interface could be grown. Other faces, endings or oxygen contents can give very different values."], "caution": "Some of these results are doubtful; see the notes after them.", "substrate": {"formula": "BAs", "space_group": "F-43m", "lattice_lengths_A": [4.78, 4.78, 4.78], "face": "(100)", "cells_in_the_ending": 4, "outer_planes_before_relaxing": "As₂, B₄ at 1.2 Å, As₄ at 2.4 Å", "on_the_relaxed_bare_face": "each element's outermost atom lies at a depth of 0.0 Å for As and 1.1 Å for B", "hse06_gap_eV": 1.75, "r2scan_rvv10_gap_without_spin_orbit_coupling_eV": 1.34, "spin_orbit_coupling_included": true, "bare_ionisation_energy_eV": 5.48, "bare_electron_affinity_eV": 3.72}, "film": {"formula": "AuZn", "space_group": "Pm-3m", "lattice_lengths_A": [3.14, 3.14, 3.14], "face": "(100)", "cells_in_the_ending": 1, "outer_planes_before_relaxing": "Zn, Au at 1.6 Å", "on_the_relaxed_bare_face": "each element's outermost atom lies at a depth of 0.0 Å for Zn and 0.2 Å for Au", "note": "The lattice lengths are the unstrained crystal's, and the bare levels the strained film's.", "bare_work_function_eV": 4.36}, "fit": "5 cells of AuZn(100) on 4 of BAs(100), with [02-1] along [011], in 45.7 Å² and 120 atoms; the film is strained by −3.7% and −3.7% in the plane and +7.0% along its normal", "values": {"electron_barrier_eV": 1.71, "hole_barrier_eV": 0.04, "work_of_separation_J_per_m2": 2.47, "shortest_distance_across_A": 2.2, "interface_dipole_eV": -1.08}, "standard_errors": {"electron_barrier_eV": 0.2, "hole_barrier_eV": 0.2, "interface_dipole_eV": 0.2}, "definitions": {"electron_barrier_eV": "The substrate's conduction edge less the Fermi level.", "hole_barrier_eV": "The Fermi level less the substrate's valence edge.", "work_of_separation_J_per_m2": "The energy to part the interface into two relaxed slabs, with the film still strained.", "shortest_distance_across_A": "The shortest distance between an atom of the substrate and one of the film.", "interface_dipole_eV": "How far joining raises the film's levels against the substrate's, from where a common vacuum level puts them.", "standard_errors": "Rough allowances for tied endings, a field in a slab, charge in r²SCAN's bands or a semimetal's gap on the k-mesh. They aren't statistical, and leave out the method's own error."}, "search": ["the learned potential PET-MAD, with D3's dispersion, relaxed 32 placings of 4 pairs of endings, and has a work of separation of 2.44 J/m² for this one", "BAs(100) is made neutral by a partly filled outer plane, and ends, before relaxing and in 4 cells of its face, in As₂, B₄ at 1.2 Å, As₄ at 2.4 Å", "AuZn ends, before relaxing and in one cell of its face, in Zn, Au at 1.6 Å"], "other_endings": ["in the same DFT with AuZn ending in Au, Zn at 1.6 Å, which ranks 0.54 J/m² behind: electron barrier 1.67 eV, hole barrier 0.09 eV, dipole −0.47 eV and work of separation 2.06 J/m², with a bare work function of 4.92 eV for AuZn and Au–B nearest across (its joined cell's furthest atom, of Au, moved 1.52 Å; less sure, for charge in r²SCAN's own bands, states deep in a bare slab's gap, a rearranged joined cell and a slab that may have changed form)", "in the same DFT with BAs ending in B₂, As₄ at 1.2 Å, B₄ at 2.4 Å, which ranks 1.05 J/m² behind: electron barrier 1.49 eV, hole barrier 0.26 eV, dipole −0.60 eV and work of separation 1.83 J/m², with a bare ionisation energy of 5.22 eV for BAs and Zn–B nearest across (its joined cell's furthest atom, of Zn, moved 1.71 Å; less sure, for a field in a slab, states deep in a bare slab's gap, a rearranged joined cell and a rearranged bare slab)"], "bonding": "shortest distance across 2.20 Å (Zn–B, the film's atom first); contacts within 1.17 times their covalent radii and 0.7 Å of both atoms' shortest: Zn–B 6.6 per nm² at 2.20–2.28 Å, Zn–As 10.9 per nm² at 2.35–2.80 Å", "structure": {"cell_A": [[6.761, 0.0, 0.0], [0.0, 6.761, 0.0], [0.0, 0.0, 50.4]], "symbols": "As As B B B B As As As As B B B B As As As As B B B B As As As As B B B B As As As As B B B B As As As As B B B B As As As As B B B B As As As As B B B B As As As As B B B B As As As As B B B B As As Au Zn Au Zn Au Zn Au Zn Au Zn Au Zn Au Zn Au Zn Au Zn Au Zn Au Zn Au Zn Au Zn Au Zn Au Zn Au Zn Au Zn Au Zn Au Zn Au Zn", "substrate_atoms": 80, "positions_from_the_learned_potential_A": [[3.38, 2.13, 6.52], [3.38, 4.65, 6.52], [4.37, 5.01, 8.27], [4.37, 1.76, 8.26], [2.39, 5.01, 8.26], [2.39, 1.76, 8.26], [5.02, 3.38, 9.27], [4.97, 0.0, 9.14], [1.74, 3.38, 9.28], [1.8, 0.0, 9.14], [0.0, 0.0, 10.28], [6.76, 3.38, 10.4], [3.38, 0.0, 10.52], [3.38, 3.38, 10.58], [0.0, 5.09, 11.58], [0.0, 1.68, 11.58], [3.38, 5.08, 11.69], [3.38, 1.68, 11.69], [1.69, 1.69, 12.82], [1.69, 5.07, 12.82], [5.07, 1.69, 12.82], [5.07, 5.07, 12.82], [1.69, 0.0, 14.02], [1.69, 3.38, 14.02], [5.07, 0.0, 14.02], [5.07, 3.38, 14.02], [3.38, 3.38, 15.21], [3.38, 0.0, 15.21], [0.0, 3.38, 15.21], [0.0, 0.0, 15.21], [3.38, 1.69, 16.41], [3.38, 5.07, 16.41], [0.0, 1.69, 16.41], [0.0, 5.07, 16.41], [5.07, 5.07, 17.6], [5.07, 1.69, 17.6], [1.69, 5.07, 17.6], [1.69, 1.69, 17.6], [5.07, 3.38, 18.8], [5.07, 0.0, 18.8], [1.69, 3.38, 18.8], [1.69, 0.0, 18.8], [0.0, 0.0, 19.99], [0.0, 3.38, 19.99], [3.38, 0.0, 19.99], [3.38, 3.38, 19.99], [0.0, 5.07, 21.19], [0.0, 1.69, 21.19], [3.38, 5.07, 21.19], [3.38, 1.69, 21.19], [1.69, 1.69, 22.38], [1.69, 5.07, 22.38], [5.07, 1.69, 22.38], [5.07, 5.07, 22.38], [1.69, 0.0, 23.58], [1.69, 3.38, 23.58], [5.07, 0.0, 23.58], [5.07, 3.38, 23.58], [3.38, 3.38, 24.78], [3.38, 0.0, 24.78], [0.0, 3.38, 24.78], [0.0, 0.0, 24.78], [3.38, 1.7, 26.04], [3.38, 5.07, 25.91], [0.01, 1.7, 25.98], [6.75, 5.07, 25.95], [5.02, 5.06, 27.1], [5.14, 1.7, 27.23], [1.72, 5.05, 27.06], [1.63, 1.71, 27.24], [5.09, 3.44, 28.39], [5.11, 6.71, 28.34], [1.66, 3.48, 28.39], [1.7, 6.67, 28.31], [0.01, 6.0, 29.39], [6.73, 4.16, 29.5], [3.41, 6.74, 29.51], [3.37, 3.42, 29.54], [3.57, 5.09, 30.75], [3.11, 1.68, 30.66], [6.59, 5.4, 43.88], [5.92, 3.38, 42.33], [6.6, 5.41, 40.6], [5.92, 3.38, 38.94], [6.5, 5.38, 37.13], [5.95, 3.13, 35.52], [6.58, 5.0, 33.82], [6.76, 3.06, 31.5], [1.18, 2.7, 43.88], [0.51, 0.67, 42.33], [1.19, 2.7, 40.6], [0.52, 0.67, 38.94], [1.19, 2.73, 37.32], [0.49, 0.75, 35.64], [1.49, 2.72, 33.91], [0.82, 0.69, 30.82], [3.89, 4.05, 43.88], [3.22, 2.02, 42.33], [3.9, 4.06, 40.6], [3.22, 2.03, 38.94], [3.92, 4.09, 37.3], [3.3, 2.04, 35.69], [3.95, 4.19, 34.2], [3.97, 1.86, 32.91], [5.24, 1.35, 43.88], [4.57, 6.08, 42.33], [5.25, 1.35, 40.6], [4.57, 6.08, 38.94], [5.24, 1.31, 37.3], [4.86, 6.54, 35.1], [6.33, 0.92, 33.04], [5.93, 5.5, 31.35], [2.54, 6.75, 43.88], [1.86, 4.73, 42.33], [2.55, 6.76, 40.6], [1.87, 4.73, 38.94], [2.54, 6.74, 37.31], [1.83, 4.74, 35.69], [2.49, 0.02, 34.15], [1.96, 4.9, 32.45]], "relaxed_positions_A": [[3.38, 2.13, 6.52], [3.38, 4.65, 6.52], [4.37, 5.01, 8.27], [4.37, 1.76, 8.26], [2.39, 5.01, 8.26], [2.39, 1.76, 8.26], [5.02, 3.38, 9.27], [4.97, 0.0, 9.14], [1.74, 3.38, 9.28], [1.8, 0.0, 9.14], [0.0, 0.0, 10.28], [6.76, 3.38, 10.4], [3.38, 0.0, 10.52], [3.38, 3.38, 10.58], [0.0, 5.09, 11.58], [0.0, 1.68, 11.58], [3.38, 5.08, 11.69], [3.38, 1.68, 11.69], [1.69, 1.69, 12.82], [1.69, 5.07, 12.82], [5.07, 1.69, 12.82], [5.07, 5.07, 12.82], [1.69, 0.0, 14.02], [1.69, 3.38, 14.02], [5.07, 0.0, 14.02], [5.07, 3.38, 14.02], [3.38, 3.38, 15.21], [3.38, 0.0, 15.21], [0.0, 3.38, 15.21], [0.0, 0.0, 15.21], [3.38, 1.69, 16.41], [3.38, 5.07, 16.41], [0.0, 1.69, 16.41], [0.0, 5.07, 16.41], [5.07, 5.07, 17.6], [5.07, 1.69, 17.6], [1.69, 5.07, 17.6], [1.69, 1.69, 17.6], [5.07, 3.38, 18.8], [5.07, 0.0, 18.8], [1.69, 3.38, 18.8], [1.69, 0.0, 18.8], [0.0, 0.0, 19.99], [0.0, 3.38, 19.99], [3.38, 0.0, 19.99], [3.38, 3.38, 19.99], [0.0, 5.07, 21.19], [0.0, 1.69, 21.19], [3.38, 5.07, 21.19], [3.38, 1.69, 21.19], [1.69, 1.69, 22.38], [1.69, 5.07, 22.38], [5.07, 1.69, 22.38], [5.07, 5.07, 22.38], [1.69, 0.0, 23.58], [1.69, 3.38, 23.58], [5.07, 0.0, 23.58], [5.07, 3.38, 23.58], [3.38, 3.38, 24.78], [3.38, 0.0, 24.78], [0.0, 3.38, 24.78], [0.0, 0.0, 24.78], [3.39, 1.7, 26.03], [3.38, 5.06, 25.92], [0.01, 1.7, 25.98], [6.75, 5.06, 25.95], [5.03, 5.06, 27.11], [5.13, 1.7, 27.22], [1.72, 5.04, 27.08], [1.65, 1.71, 27.24], [5.1, 3.44, 28.4], [5.11, 6.71, 28.34], [1.65, 3.47, 28.4], [1.7, 6.67, 28.32], [0.01, 5.99, 29.4], [6.75, 4.17, 29.52], [3.41, 6.74, 29.51], [3.37, 3.41, 29.54], [3.55, 5.09, 30.74], [3.12, 1.68, 30.65], [6.59, 5.39, 43.9], [5.92, 3.36, 42.35], [6.6, 5.4, 40.62], [5.92, 3.37, 38.95], [6.48, 5.37, 37.11], [5.95, 3.14, 35.51], [6.6, 5.05, 33.85], [6.76, 3.11, 31.54], [1.19, 2.69, 43.9], [0.51, 0.66, 42.35], [1.19, 2.69, 40.62], [0.52, 0.66, 38.95], [1.2, 2.71, 37.31], [0.47, 0.73, 35.64], [1.48, 2.74, 33.95], [0.78, 0.74, 30.82], [3.89, 4.04, 43.9], [3.22, 2.01, 42.35], [3.9, 4.04, 40.62], [3.22, 2.01, 38.95], [3.91, 4.08, 37.33], [3.33, 2.04, 35.67], [3.95, 4.21, 34.18], [3.93, 1.87, 32.92], [5.24, 1.33, 43.9], [4.57, 6.07, 42.35], [5.25, 1.34, 40.62], [4.57, 6.07, 38.95], [5.24, 1.3, 37.3], [4.84, 6.54, 35.1], [6.3, 0.96, 33.05], [5.92, 5.52, 31.36], [2.54, 6.74, 43.9], [1.86, 4.72, 42.35], [2.55, 6.75, 40.62], [1.87, 4.72, 38.95], [2.53, 6.73, 37.33], [1.84, 4.73, 35.7], [2.46, 0.02, 34.16], [1.94, 4.92, 32.44]], "largest_force_eV_per_A": 0.01}, "notes_on_the_results": {"warnings": ["Alone, the slab of BAs has states deep in its gap, as a face that isn't fully reconstructed does. Its bare levels, the dipole and the work may therefore be far from a real surface's, and so may the line-up where the crystals hardly bond.", "The Fermi level has reached r²SCAN's own valence band, whose carriers hold it back, so the barriers are less sure. The edges are read just behind the relaxed atoms.", "The joined cell has rearranged, moving an atom of Zn in AuZn by 1.7 Å, and another search could end elsewhere.", "The crystals have begun to react or mix, and the values include that. These atoms have lost at least half of their shortest bonds to their own crystal, and are bonded to the other: 1 Zn of AuZn (from Au to B).", "Alone, the slab of AuZn has rearranged, moving an atom of Au by 1.9 Å. Its bare levels are that slab's, and the work is measured against it."]}, "run_times": ["structure search with the learned potential PET-MAD and D3 (120 atoms): 440 s on 16 vCPUs (AMD EPYC).", "r²SCAN+rVV10 potentials and edges of a bulk crystal in our DFT code (2 atoms): 4 s on 16 vCPUs (AMD EPYC).", "HSE06 band edges of a bulk crystal in our DFT code (2 atoms): 8 s on 16 vCPUs (Intel Xeon).", "r²SCAN+rVV10 relaxation of a slab in our DFT code, 7 runs (40 to 120 atoms): 98 to 1,476 s each on 16 vCPUs (AMD EPYC, Intel Xeon).", "r²SCAN+rVV10 single point of a slab in our DFT code, 7 runs (40 to 120 atoms): 52 to 668 s each on 16 vCPUs (Intel Xeon)."]}